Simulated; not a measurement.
{"property": "nucleation of a metal on a surface: a small cluster, flat against heaped", "metal": "Cu", "atoms": 6, "substrate": "bare TiN(100)", "series": ["Cu clusters on bare TiN(100), by the number of atoms", "Clusters of 6 atoms on bare TiN(100), by the metal", "Clusters of 6 Cu atoms, by the substrate"], "slab": "The slab was cut from the bulk crystal, with 4 atomic layers. The lowest 2 are held at the bulk's places. Its cell has 104 atoms. ", "method": "Plane-wave PAW DFT, with a dipole correction, a 3×3 k-mesh and 0.15 eV of Gaussian smearing, from which the energies are extrapolated to none. r²SCAN+rVV10 (cutoff 510 eV) chose the structures. RPBE (510 eV) and PBEsol (510 eV) relaxed those again wherever they give a value, with no wider search. All are on r²SCAN+rVV10's lattice. In the DFT code each final energy had a search for lower electronic states with collinear spins, which doesn't try every magnetic order. There is no spin–orbit, zero-point or thermal term, and no vibrations were calculated. The free atom is in each method's lowest state, which needn't be the real atom's.", "search": "The learned potentials PET-MAD-S v1.6.0 and PET-OMat-S v1.0.0 (with D3) and a third one relaxed 490 random, grown and altered starts, and any that split or came within 4.3 Å of its periodic image was dropped. r²SCAN+rVV10 at 450 eV on a 2×2 k-mesh shifted off Γ began to relax 23 of their low structures, and went on with 4, of which 3 had the full settings. A potential also chose some of the relaxations' steps, but every structure here ends on DFT's own forces (at most 0.06 eV/Å, or 0.08 in the other relaxed methods).", "definitions": "A cluster is heaped if an atom sits on top of others, or stands over 1.2 Å above one and clearly further from the slab, so an upright one counts. Any other is called flat, and can be tilted, puckered or even three-dimensional. Either may be a saddle. One under which a bond of the slab has parted counts apart, as reacted. Reactions, alloying and defects weren't searched for. But for their difference, the energies are of the lower of flat and heaped, and a positive binding is a gain.", "known_errors": "This method missed our own marks against measurements. In r²SCAN+rVV10, dimers' binding on metals had a median error of 47% (0.09 eV; always guessing the measured median gives 34%), too strong in 6 of 14, with the right sign in 10 of 11 changes over 0.1 eV. Lone atoms' binding, nearly all on metals, had a median error of 26% (0.53 eV; always guessing the measured median gives 15%), too strong in 21 of 26, with the right sign in 48 of 62 changes over 0.1 eV. Whether the flat cluster of six is the lower gave the observed wetting in 50 of 59 pairs, and wrongly said 'wets' in 9 and 'does not wet' in 0, while guessing that metals alone are wetted gets 50. No nitride, silica or passivated face was among these. A search of twice the effort from another seed, on 25 random pairs of this sort, ended over 0.1 eV lower for 8 of 129 structures and as much higher for 1 (by at most 1.2 eV, or 11% of that one's binding against free atoms). It found 6 forms that the first hadn't, and missed 3. With a denser mesh (and a metal one layer thicker) or a wider sheet, the binding per atom of 12 clusters of four against free atoms moved by at most 0.09 eV (2%). Heaped less flat moved by at most 0.11 eV (10% of its mean size), but for one case whose new search missed the lowest heap, by 2.0 eV.", "note": "Its flat form's atoms differ in height by 1.1 Å, so that form isn't a level layer.", "energies_eV": {"heaped less flat, for the whole cluster (positive if flat is lower)": {"r²SCAN+rVV10": -0.56, "RPBE": -0.51, "PBEsol": -0.55}, "binding per atom, against lone adatoms": {"r²SCAN+rVV10": 1.13, "RPBE": 0.85, "PBEsol": 1.14}, "binding of the last atom, against a lone adatom": {"r²SCAN+rVV10": 1.51, "RPBE": 1.29, "PBEsol": 1.49}, "energy per atom over the bulk metal": {"r²SCAN+rVV10": 1.05, "RPBE": 0.89, "PBEsol": 1.02}, "binding per atom, against free atoms": {"r²SCAN+rVV10": 3.09, "RPBE": 2.15, "PBEsol": 3.06}, "binding against two clusters, of 4 and 2 atoms": {"r²SCAN+rVV10": 2.15, "RPBE": 1.79, "PBEsol": 2.07}, "binding against two clusters, of 3 and 3 atoms": {"r²SCAN+rVV10": 2.54, "RPBE": 2.05, "PBEsol": 2.51}}, "agreement_on_the_sign": {"heaped less flat, for the whole cluster (positive if flat is lower)": "all 3 methods agree", "binding per atom, against lone adatoms": "all 3 methods agree"}, "structures_in_r²SCAN+rVV10": {"surface_cell_ang": [[10.77, 0.0], [0.0, 10.77]], "flat": {"shape": "three-dimensional", "raised_atoms": 0, "distances_between_neighbours_ang": [2.33, 2.33, 2.34, 2.34, 2.37, 2.37, 2.41, 2.41, 2.48, 3.23], "each_atom's_nearest_in_the_slab_ang": ["N 1.92", "N 1.93", "Ti 3.05", "N 1.92", "Ti 3.06", "N 1.93"], "heights_over_the_clean_slab's_highest_atom_but_H_ang": [1.83, 1.86, 2.98, 1.83, 2.98, 1.86], "largest_move_of_a_slab_atom_but_H_ang": 0.12, "bader_charge_e": -0.39, "atoms'_Hirshfeld_moments_muB": [0.0, 0.0, 0.0, 0.0, 0.0, 0.0], "moment_of_the_cell_muB": 0.0, "work_function_eV": 3.99, "binding_within_the_cluster_lifted_off_and_frozen_eV": 11.04, "binding_of_that_frozen_cluster_to_the_slab_eV": 6.92, "distance_to_its_periodic_image_ang": 4.8, "atoms_from_its_middle_ang": ["Cu -1.27 1.00 -0.39", "Cu 0.12 2.97 -0.37", "Cu 0.76 0.98 0.76", "Cu 1.27 -1.00 -0.39", "Cu -0.76 -0.98 0.76", "Cu -0.12 -2.97 -0.37"], "nearest_slab_atoms_ang": ["N 1.26 -0.82 -2.30", "N -1.25 0.82 -2.30", "N -0.45 -3.36 -2.23", "N 0.45 3.36 -2.23", "Ti -1.73 2.93 -2.30", "Ti 1.73 -2.93 -2.30", "Ti -0.91 -1.23 -2.28", "Ti 0.91 1.23 -2.28", "Ti -3.37 0.41 -2.33", "Ti 3.37 -0.41 -2.33", "Ti 0.00 -5.39 -2.32", "Ti -2.52 -3.74 -2.36", "Ti 2.52 3.74 -2.36"]}, "heaped": {"shape": "three-dimensional", "raised_atoms": 1, "distances_between_neighbours_ang": [2.34, 2.34, 2.34, 2.34, 2.36, 2.36, 2.46, 2.46, 2.46, 2.49, 3.02], "each_atom's_nearest_in_the_slab_ang": ["N 1.92", "N 1.94", "Ti 3.45", "N 1.94", "N 1.92", "Ti 3.03"], "heights_over_the_clean_slab's_highest_atom_but_H_ang": [1.82, 1.84, 3.27, 1.84, 1.82, 2.94], "largest_move_of_a_slab_atom_but_H_ang": 0.11, "bader_charge_e": -0.32, "atoms'_Hirshfeld_moments_muB": [0.0, 0.0, 0.0, 0.0, 0.0, 0.0], "moment_of_the_cell_muB": 0.0, "work_function_eV": 3.95, "binding_within_the_cluster_lifted_off_and_frozen_eV": 12.09, "binding_of_that_frozen_cluster_to_the_slab_eV": 6.43, "distance_to_its_periodic_image_ang": 7.1, "atoms_from_its_middle_ang": ["Cu -1.68 0.21 -0.44", "Cu -0.10 2.10 -0.41", "Cu 0.16 0.24 1.02", "Cu 1.97 0.72 -0.41", "Cu 0.84 -1.47 -0.43", "Cu -1.19 -1.79 0.68"], "nearest_slab_atoms_ang": ["N -1.79 0.00 -2.34", "N 0.69 -1.66 -2.34", "N -0.14 2.54 -2.31", "N 2.40 0.85 -2.30", "Ti 0.27 0.41 -2.42", "Ti -2.25 2.13 -2.34", "Ti 2.83 -1.26 -2.34", "Ti 1.97 2.95 -2.34", "Ti -1.40 -2.11 -2.32", "Ti 1.12 -3.74 -2.38", "Ti -3.88 -0.41 -2.38", "Ti -0.55 4.60 -2.40", "Ti 4.46 1.27 -2.40"]}}, "lone_adatom": {"binding_against_the_free_atom_eV": {"r²SCAN+rVV10": 1.95, "RPBE": 1.3, "PBEsol": 1.92}, "in_r²SCAN+rVV10": {"each_atom's_nearest_in_the_slab_ang": ["N 1.99"], "heights_over_the_clean_slab's_highest_atom_but_H_ang": [1.87], "largest_move_of_a_slab_atom_but_H_ang": 0.08, "bader_charge_e": -0.27, "atoms'_Hirshfeld_moments_muB": [0.0], "moment_of_the_cell_muB": 0.0, "work_function_eV": 3.49}}, "free_atom's_unpaired_electrons": {"r²SCAN+rVV10": 1.0, "RPBE": 1.0, "PBEsol": 1.0}, "bulk_metal_cohesive_energy_eV": {"r²SCAN+rVV10": 4.14, "RPBE": 3.04, "PBEsol": 4.08}, "clean_slab_in_r²SCAN+rVV10": {"work_function_eV": 2.77}, "other_runs": "Those of the lone adatom, the clean slab and the other references are in this pair's record of two atoms, and each smaller cluster's in its own.", "run_times": ["relaxations with a learned potential, and not DFT, 5 runs (110 atoms): 1 to 21 s each on one shared H100.", "search for a cluster's structures on the learned potential PET-MAD-S v1.6.0 (110 atoms): 564 s on 8 vCPUs (AMD EPYC).", "search for a cluster's structures on the learned potential PET-OMat-S v1.0.0 (110 atoms): 238 s on 8 vCPUs (AMD EPYC).", "r²SCAN+rVV10 points of a first look at a cluster, in the DFT code, 8 runs (110 atoms): 77 to 86 s each on 8 vCPUs (AMD EPYC).", "r²SCAN+rVV10 points of a first look at a cluster (first steps chosen on PET-MAD-S v1.6.0, corrected to them), in the DFT code, 7 runs (110 atoms): 85 to 107 s each on 8 vCPUs (AMD EPYC).", "r²SCAN+rVV10 points of a first look at a cluster (first steps chosen on PET-OMat-S v1.0.0, corrected to them), in the DFT code, 8 runs (110 atoms): 86 to 117 s each on 8 vCPUs (AMD EPYC).", "r²SCAN+rVV10 points that relax a cluster (first steps chosen on PET-MAD-S v1.6.0, corrected to them), in the DFT code (110 atoms): 62 s on 8 vCPUs (AMD EPYC).", "r²SCAN+rVV10 points that relax a cluster, with the search for lower states (first steps chosen on PET-MAD-S v1.6.0, corrected to them), in the DFT code, 2 runs (110 atoms): 343 to 407 s each on 32 vCPUs (AMD EPYC).", "r²SCAN+rVV10 points that relax a cluster, with the search for lower states, in the DFT code (110 atoms): 492 s on 32 vCPUs (AMD EPYC).", "RPBE points that relax a cluster, with the search for lower states (first steps chosen on PET-MAD-S v1.6.0, corrected to them), in the DFT code, 2 runs (110 atoms): 273 to 284 s each on 32 vCPUs (AMD EPYC).", "PBEsol points that relax a cluster, with the search for lower states (first steps chosen on PET-MAD-S v1.6.0, corrected to them), in the DFT code, 2 runs (110 atoms): 216 to 241 s each on 32 vCPUs (AMD EPYC).", "r²SCAN+rVV10 single points of a cluster lifted off its slab, with the search for lower states, in the DFT code, 2 runs (6 atoms): 51 to 119 s each on 8 vCPUs (AMD EPYC)."]}